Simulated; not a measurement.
{"series": "incorporation of an adatom, as the top layers change (dopant: Al; crystal: Si; face: (001)-2×1; cover: none)", "what_changes": "the top layers", "about": "These values are gathered from the members' own records, and the series may have further members that aren't given here. A pair of members is compared in the methods that have both. The methods disagree on it if two put it in opposite orders, each by more than any stated margin, and it's otherwise too close to tell if one is within that margin. Signs are counted likewise. A percentage is null where the mean size is within the margin. Agreement between methods doesn't show that they're right.", "quantities": [{"quantity": "the incorporation energy, in eV", "methods_and_checks": ["Plane-wave PAW DFT on slabs in the DFT code, with no zero-point terms. A learned potential proposed the structures, r²SCAN+rVV10 converged them, and any other method is a single point on those. This sort of energy hasn't been checked against measurements. RPBE has no dispersion term, so can put a state that dispersion binds, as it does a large adsorbed molecule, far too high. The methods' agreement is therefore also counted without it."], "members": [{"member": "the crystal's own", "r²SCAN+rVV10": -0.1, "HSE06-D3(BJ)": -0.12, "rev-vdW-DF2": 0.01, "RPBE": 0.01}, {"member": "with its top layer of As", "note": "Its own record lists a doubt.", "r²SCAN+rVV10": 0.29, "HSE06-D3(BJ)": 0.25, "rev-vdW-DF2": 0.35, "RPBE": 0.29}, {"member": "with its top layer of Ge", "note": "Its own record lists a doubt.", "r²SCAN+rVV10": 0.06, "HSE06-D3(BJ)": 0.03, "rev-vdW-DF2": 0.01, "RPBE": -0.04}], "agreement": {"margin": 0.03, "all methods but RPBE": {"on_each_member's_sign": {"agree": 1, "disagree": 0, "too_close_to_tell": 2}, "on_each_pair's_order": {"agree": 2, "disagree": 0, "too_close_to_tell": 1}}, "all methods": {"on_each_member's_sign": {"agree": 1, "disagree": 1, "too_close_to_tell": 1}, "on_each_pair's_order": {"agree": 2, "disagree": 1}}, "HSE06-D3(BJ) against r²SCAN+rVV10": {"on_each_member's_sign": {"agree": 2, "disagree": 0, "too_close_to_tell": 1}, "on_each_pair's_order": {"agree": 3, "disagree": 0}, "mean_difference": -0.03, "mean_absolute_difference_as_percent_of_the_mean_size": 20.0, "mean_absolute_difference_in_changes_between_members_as_percent_of_their_mean_size": 5.1}, "rev-vdW-DF2 against r²SCAN+rVV10": {"on_each_member's_sign": {"agree": 1, "disagree": 0, "too_close_to_tell": 2}, "on_each_pair's_order": {"agree": 2, "disagree": 0, "too_close_to_tell": 1}, "mean_difference": 0.04, "mean_absolute_difference_as_percent_of_the_mean_size": 48.9, "mean_absolute_difference_in_changes_between_members_as_percent_of_their_mean_size": 41.0}, "RPBE against r²SCAN+rVV10": {"on_each_member's_sign": {"agree": 1, "disagree": 1, "too_close_to_tell": 1}, "on_each_pair's_order": {"agree": 2, "disagree": 1}, "mean_difference": 0.00333, "mean_absolute_difference_as_percent_of_the_mean_size": 46.7, "mean_absolute_difference_in_changes_between_members_as_percent_of_their_mean_size": 53.8}}}]}